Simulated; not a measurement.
{"formula": "YScZn4", "space_group": "P6/mmm", "property": "plasma frequency and Fermi velocity", "method": {"name": "r²SCAN", "program": "The DFT code and BoltzTraP2 26.3.1", "known_error": "In our tests on 28 metals, its plasma frequencies missed the measured ones by 13% in the median and were mostly too high, most of all in the magnets Fe and FeSn, at 1.7 and 2.6 times the measured."}, "notes": ["BoltzTraP2 interpolated the bands from 384 irreducible k-points. The sums over the Fermi surface are at 300 K, without spin–orbit coupling. The plasma frequency is Drude's, unscreened. All electrons are taken to have one mean free path λ, which isn't calculated. Correlations that make electrons heavier are left out."], "structure": {"cell": {"a": 4.341, "c": 6.82}, "sites": [["Y", "1a", 0, 0, 0], ["Sc", "1b", 0, 0, 0.5], ["Zn", "4h", "1/3", "2/3", 0.2848]], "relaxed_in": "r²SCAN", "starting_structure": "a guess, made by putting other elements into another crystal's structure, and relaxing or resizing it with learned potentials"}, "values": {"plasma_frequency_eV": 4.65, "rms_fermi_velocity_1e5_m_per_s": 5.65, "resistivity_times_mean_free_path_1e-16_ohm_m2": 13.6, "lowest_plasma_frequency_eV": 4.6, "highest_plasma_frequency_eV": 4.67, "resistivity_times_mean_free_path_along_best_axis_1e-16_ohm_m2": 12.3, "resistivity_times_mean_free_path_along_worst_axis_1e-16_ohm_m2": 14.3}, "ground_state": {"method": "r²SCAN", "program": "dft", "energy_above_hull_meV_per_atom": 0, "magnetic_order": "none"}, "notes_on_the_results": {"notes": ["The plasma frequency is 4.67 eV in the ab plane and 4.60 along c, with a root mean square of 4.65. On their own k-mesh, these sums have 0.48 states per eV and atom at the Fermi level.", "The resistivity times λ is 14.3 × 10⁻¹⁶ Ω m² in the ab plane and 12.3 along c, with a harmonic mean of 13.6."]}, "run_times": {"this_property": ["r²SCAN single point with band energies, 4 runs (6 atoms, 486 k-points): from 12 s (bands at 64 k-points) to 20 s (bands at 320 k-points) on 4 vCPUs (AMD EPYC), summing to 65 s.", "r²SCAN single point with band energies (6 atoms, 486 k-points, bands at 384 k-points): 8 s on 16 vCPUs (AMD EPYC).", "BoltzTraP2, band interpolation and Boltzmann transport, 3 runs (6 atoms, 6 bands): from 7 s (64 irreducible k-points) to 8 s (384 irreducible k-points) on 4 vCPUs (Intel Xeon), summing to 23 s.", "Together these used 8.0 vCPU-minutes."]}}